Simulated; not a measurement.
{"formula": "Sr2HfTe4", "space_group": "Pbam", "property": "effective masses", "method": {"name": "r²SCAN+rVV10 without spin–orbit coupling or phonons, as the bare bands' conductivity masses, averaged over each edge's carriers at 300 K", "program": "The DFT code and BoltzTraP2 26.3.1", "known_error": "In our tests against HSE06 with spin–orbit coupling, r²SCAN's mean masses were 8% off for the electrons of 12 semiconductors and 13% off for the holes of nine, which were mostly too light."}, "notes": ["A carrier's mass is the harmonic mean over directions.", "The distance to the next band is the least at one k-point, among the states within 0.1 eV of the edge.", "Spin–orbit coupling on its heavy atoms can change the masses markedly.", "The remaining notes are on the crystal's structure and ground state.", "Without spin–orbit coupling, a narrow gap in r²SCAN+rVV10 of a compound of Sb, Te, Hg or Tl can be too wide as well as too narrow.", "With spin–orbit coupling a gap in r²SCAN+rVV10 is usually too narrow, so it needn't be nearer the real one than the gap without."], "structure": {"cell": {"a": 8.207, "b": 13.351, "c": 4.421}, "sites": [["Sr", "4g", 0.0947, 0.321, 0], ["Hf", "2b", 0, 0, 0.5], ["Te", "4g", 0.2261, 0.0512, 0], ["Te", "4h", 0.1192, 0.7993, 0.5]], "relaxed_in": "r²SCAN+rVV10", "starting_structure": "a guess, made by putting other elements into a known structure and scaling its cell"}, "values": {"electron_mass_mₑ": 0.5, "electron_masses_by_direction_mₑ": {"along c": 0.19, "along a": 1.9, "along b": 4.4}, "electron_density_of_states_mass_mₑ": 1.0, "effective_density_of_conduction_states_at_300_K_per_cm3": 2.5e+19, "conduction_bottom_at": "Γ", "distance_to_the_next_conduction_band_eV": 0.0, "hole_mass_mₑ": 0.49, "hole_masses_by_direction_mₑ": {"along b": 0.36, "along c": 0.45, "along a": 0.88}, "hole_density_of_states_mass_mₑ": 0.47, "effective_density_of_valence_states_at_300_K_per_cm3": 8.1e+18, "valence_top_at": "Γ", "distance_to_the_next_valence_band_eV": 0.29}, "ground_state": {"method": "r²SCAN+rVV10", "program": "dft", "energy_above_hull_meV_per_atom": 86, "magnetic_order": "none"}, "run_times": {"this_property": ["r²SCAN+rVV10 single point with band energies, 6 runs (14 atoms, 48 k-points): from 11 s (bands at 32 k-points) to 41 s (bands at 320 k-points) on 16 vCPUs (AMD EPYC), summing to 2.8 min.", "BoltzTraP2, band interpolation and Boltzmann transport (14 atoms, 5 bands, 563 irreducible k-points): 9 s on 4 vCPUs (AMD EPYC).", "Together these used 45 vCPU-minutes."]}}